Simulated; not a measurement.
{"formula": "Sr2Cu3In", "space_group": "Fmmm", "property": "Bader charges", "method": {"name": "r²SCAN, with Bader's analysis of the density", "program": "our DFT code", "known_error": "In our tests on over 100 crystals, our DFT code's and VASP's mean charges of an element differed by 0.01 e in the median, and by about 0.3 e at most, in perchlorates, where our DFT code's match a calculation with all the electrons."}, "notes": ["A Bader charge is not an oxidation state: in a salt it's usually smaller, and in an alloy it also counts how the atoms share the space.", "Our own script averages the atoms' charges, and gives any maximum of the density on a bond between two like atoms of a non-metal or metalloid to those atoms.", "Electrons between the atoms, as in an electride, count as an atom's unless the density has a maximum there."], "structure": {"cell": {"a": 9.031, "b": 8.728, "c": 15.195}, "sites": [["Sr", "8f", 0.25, 0.25, 0.25], ["Sr", "8g", 0.2392, 0, 0], ["Cu", "8i", 0, 0, 0.1609], ["Cu", "16m", 0, 0.2606, 0.4204], ["In", "8i", 0, 0, 0.3359]], "relaxed_in": "r²SCAN", "starting_structure": "a guess, made by putting other elements into a known structure and scaling its cell"}, "values": {"mean_charges_e": {"Sr": 1.36, "Cu": -0.67, "In": -0.72}, "mean_basin_volumes_Å3": {"Sr": 20.9, "Cu": 24.6, "In": 34.0}}, "ground_state": {"method": "r²SCAN", "program": "our DFT code", "energy_above_hull_meV_per_atom": 114, "magnetic_order": "none"}, "run_times": {"this_property": ["Our DFT code, r²SCAN single point with Bader charges (12 atoms, 288 k-points): 60 s on 4 vCPUs (AMD EPYC)."]}}